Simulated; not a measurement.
{"material": "P3₁12 V₆C₅(0001) on Pnma ScAlO₃(110)", "family": "metals on semiconductors and insulators", "design": {"substrate": "ScAlO3", "film": "V6C5", "fit": 1}, "method": "One abrupt interface between two stoichiometric slabs in vacuum, at 0 K, with the film strained to the substrate. Indices are on the axes of each space group's standard setting. Each crystal was relaxed beforehand in r²SCAN+rVV10 in VASP. The learned potential PET-MAD ranked its faces and endings, and with D3 chose the arrangement, and but for magnetic metals and some other magnets set the film's thinning and inner displacements and each slab's far face, which DFT holds as they are. r²SCAN+rVV10 in our DFT code (PAW, 480 eV, dipole correction) relaxed up to 6 Å on each side of the interface, and the same atoms of each slab alone, for up to three pairs of endings. The values are those of the pair with the highest work of separation less the cost of its two cuts, which is the potential's less what the bare slabs gain in DFT. Band edges are those of the unstrained bulk crystals in HSE06, plus any spin–orbit shift from r²SCAN in VASP, lined up by the atoms' potentials in each slab's middle, and followed to the interface along any field there.", "check_against_measurements": {"summary": "The barriers were compared with published measurements on 249 pairs, whatever face was measured and with a pair's two barriers related by its measured gap, and were 0.45 eV off for electrons and 0.53 for holes (root mean square), with the largest misses on wide gaps. Their differences between two substrates under one metal beat predicting none, though for electrons only narrowly without the gaps of over 5 eV, but those between two metals on one substrate didn't: they were 0.44 eV off against 0.38, though 70% of those measured at 0.2 eV or more had the right sign. The works were compared with those of 62 pairs, mostly from liquid drops on ceramics or glass and then raised by 28% (the median by which the solid metals' calculated surface energies exceed their liquids' measured surface tensions), and were 0.76 J/m² too high on average, most of all on nitrides, SiC and diamond, and their differences were worse than predicting none (1.04 against 0.54 J/m²). The dipole is unchecked. Where two metals' barriers were calculated to differ by 0.65 eV or more, the measured difference was typically a third of that, so a ranking of metals is the calculation's, and may not hold in real contacts. The 25 electron barriers that were calculated at 0.6 eV or less, with 1.5 eV or more for holes, were 0.5 eV too low on average. About a fifth of the library was added after this comparison: most of its magnets, ordered alloys and semimetals, every crystal of over 24 atoms, and those with Pr, Nd or a noble gas. Eleven electron barriers with those metals, seven of them Cr's, were then 0.77 eV off, or 0.43 without Cr on BN, which was 2.2 eV too low. Three more were stopped unfinished.", "properties": {"electron barrier": {"bar": "missed, with an error in a change of substrate of 0.63 eV, against a bar of 0.40 and 1.31 for predicting no change", "least_change_taken_as_resolved": "0.65 eV"}, "hole barrier": {"bar": "missed, with an error in a change of substrate of 0.80 eV, against a bar of 0.40 and 1.71 for predicting no change", "least_change_taken_as_resolved": "0.8 eV"}}, "failed": {"a barrier's change between two metals on one substrate": "an error of 0.44 eV, against a bar of 0.40 and 0.38 for predicting no change", "work of separation": "an error in a change of 1.04 J/m², against a bar of 0.45 and 0.54 for predicting no change"}}, "known_limit": "Against measurements of liquid metals on crystals with a gap, this method's works of separation did worse than predicting no change. They are those of ideal, clean faces, and can be many times the measured ones, above all on diamond, SiC and nitrides.", "warnings": ["Only those faces of V₆C₅ that have small cells were tried, so it may have one of lower energy.", "Nothing tests how far the two crystals would react in time, or whether this interface could be grown. Other faces, endings or oxygen contents can give very different values."], "caution": "Some of these results are doubtful; see the notes after them.", "substrate": {"formula": "ScAlO3", "space_group": "Pnma", "lattice_lengths_A": [5.224, 7.183, 4.926], "face": "(110)", "cells_in_the_ending": 1, "outer_planes_before_relaxing": "O₂, ScO at 0.6 Å, Al₂ at 1.2 Å, ScO at 1.9 Å (the cut goes through a plane of ScO₃, and leaves it partly filled, with O₂)", "on_the_relaxed_bare_face": "each element's outermost atom lies at a depth of 0.0 Å for O, 0.5 Å for Sc and 1.2 Å for Al", "hse06_gap_eV": 6.54, "r2scan_rvv10_gap_without_spin_orbit_coupling_eV": 5.15, "spin_orbit_coupling_included": false, "bare_ionisation_energy_eV": 8.46, "bare_electron_affinity_eV": 1.92}, "film": {"formula": "V6C5", "space_group": "P3_112", "lattice_lengths_A": [5.075, 5.075, 14.283], "face": "(0001)", "cells_in_the_ending": 1, "outer_planes_before_relaxing": "C, V₃ at 1.2 Å, C₃ at 2.4 Å (the cut goes through a plane of C₂, and leaves it partly filled, with C)", "on_the_relaxed_bare_face": "each element's outermost atom lies at a depth of 0.0 Å for C and 1.1 Å for V", "note": "The lattice lengths are the unstrained crystal's, and the bare levels the strained film's.", "bare_work_function_eV": 5.51}, "fit": "2 cells of V₆C₅(0001) on 1 of ScAlO₃(110), with [11-20] along [001], in 43.7 Å² and 156 atoms; the film is strained by +1.1% and −2.9% in the plane and +0.8% along its normal", "values": {"electron_barrier_eV": 2.96, "hole_barrier_eV": 3.58, "work_of_separation_J_per_m2": 2.38, "shortest_distance_across_A": 1.95, "interface_dipole_eV": 0.63}, "standard_errors": {}, "definitions": {"electron_barrier_eV": "The substrate's conduction edge less the Fermi level.", "hole_barrier_eV": "The Fermi level less the substrate's valence edge.", "work_of_separation_J_per_m2": "The energy to part the interface into two relaxed slabs, with the film still strained.", "shortest_distance_across_A": "The shortest distance between an atom of the substrate and one of the film.", "interface_dipole_eV": "How far joining raises the film's levels against the substrate's, from where a common vacuum level puts them."}, "search": ["the learned potential PET-MAD, with D3's dispersion, relaxed 64 placings of 2 pairs of endings, and has a work of separation of 2.83 J/m² for this one", "ScAlO₃ ends, before relaxing and in one cell of its face, in O₂, ScO at 0.6 Å, Al₂ at 1.2 Å, ScO at 1.9 Å (the cut goes through a plane of ScO₃, and leaves it partly filled, with O₂)", "V₆C₅ ends, before relaxing and in one cell of its face, in C, V₃ at 1.2 Å, C₃ at 2.4 Å (the cut goes through a plane of C₂, and leaves it partly filled, with C)", "V₆C₅ is chiral, and the search may have laid it in either hand"], "other_endings": ["in the same DFT with ScAlO₃ ending in Sc, O₂ at 0.4 Å, O at 0.8 Å, Al₂ at 1.4 Å (the cut goes through a plane of ScO₄, and leaves it partly filled, with O₂), which ranks 0.20 J/m² behind: electron barrier 2.25 eV, hole barrier 4.28 eV, dipole +2.53 eV and work of separation 2.16 J/m², with a bare ionisation energy of 7.27 eV for ScAlO₃ and V–O nearest across (its joined cell's furthest atom, of O, moved 1.22 Å; less sure, for a rearranged joined cell and the start of a reaction or of mixing)"], "bonding": "shortest distance across 1.95 Å (V–O, the film's atom first); contacts within 1.17 times their covalent radii and 0.7 Å of both atoms' shortest: V–O 13.7 per nm² at 1.95–2.25 Å, C–Al 4.6 per nm² at 2.09–2.16 Å, C–Sc 4.6 per nm² at 2.27–2.45 Å, V–Sc 2.3 per nm² at 2.59 Å, V–Al 2.3 per nm² at 2.65 Å", "structure": {"cell_A": [[4.926, 0.0, 0.0], [0.0, 8.882, 0.0], [0.0, 0.0, 48.0]], "symbols": "O O Sc O Al Al O Sc O O O O Sc O Al Al O Sc O O O O Sc O Al Al O Sc O O O O Sc O Al Al O Sc O O O O Sc O Al Al O Sc O O O O Sc O Al Al O Sc O O O O Sc O Al Al O Sc O O O O Sc O Al Al O Sc O O O O Sc O Al Al O Sc O O C V V V C C C V V V C C V V V C C C V V V C C V V V C C C V V V C C V V V C C C V V V C C V V V C C C V V V C C V V V C C C V V V C", "substrate_atoms": 90, "positions_from_the_learned_potential_A": [[1.85, 6.83, 7.16], [4.2, 8.26, 7.6], [0.08, 6.39, 7.65], [3.87, 4.43, 7.75], [0.1, 3.49, 8.64], [2.65, 7.76, 8.41], [1.28, 2.21, 8.75], [0.03, 0.52, 9.13], [0.82, 5.02, 9.26], [3.52, 6.54, 9.47], [1.04, 7.62, 9.52], [2.98, 0.31, 9.6], [2.77, 4.67, 9.56], [3.9, 2.8, 9.86], [2.36, 1.87, 10.42], [0.09, 6.3, 10.53], [0.88, 0.93, 11.06], [2.37, 8.0, 11.28], [1.83, 3.46, 11.26], [4.01, 4.97, 11.48], [1.53, 6.1, 11.64], [4.34, 7.62, 11.73], [4.8, 3.06, 11.85], [3.37, 1.28, 12.02], [4.92, 0.33, 12.6], [2.45, 4.77, 12.56], [1.52, 8.27, 13.16], [0.1, 6.44, 13.35], [0.59, 1.92, 13.47], [3.4, 3.49, 13.63], [0.94, 4.53, 13.67], [3.05, 6.1, 13.83], [2.57, 1.57, 13.94], [3.98, 8.63, 14.14], [2.46, 7.68, 14.71], [0.0, 3.24, 14.71], [0.94, 6.73, 15.27], [2.36, 4.91, 15.47], [1.88, 0.38, 15.58], [3.98, 1.95, 15.74], [1.52, 2.99, 15.78], [4.34, 4.56, 15.94], [4.82, 0.04, 16.06], [3.4, 7.09, 16.25], [0.0, 6.14, 16.82], [2.46, 1.7, 16.82], [1.52, 5.19, 17.39], [0.1, 3.37, 17.58], [0.59, 7.73, 17.69], [3.4, 0.41, 17.85], [0.94, 1.46, 17.9], [3.05, 3.02, 18.06], [2.57, 7.38, 18.17], [3.98, 5.56, 18.36], [2.46, 4.61, 18.93], [0.0, 0.17, 18.93], [0.94, 3.66, 19.5], [2.36, 1.83, 19.69], [1.88, 6.19, 19.8], [3.98, 7.76, 19.96], [1.52, 8.8, 20.01], [4.34, 1.49, 20.17], [4.82, 5.85, 20.28], [3.4, 4.02, 20.47], [0.0, 3.08, 21.04], [2.47, 7.52, 21.03], [1.53, 2.13, 21.63], [0.12, 0.32, 21.78], [0.59, 4.67, 21.91], [3.41, 6.2, 22.07], [0.95, 7.29, 22.13], [3.06, 8.83, 22.27], [2.56, 4.29, 22.38], [4.0, 2.54, 22.62], [2.51, 1.56, 23.18], [0.0, 5.98, 23.07], [1.01, 0.6, 23.74], [2.34, 7.7, 23.93], [1.86, 3.13, 24.07], [3.99, 4.68, 24.26], [1.53, 5.74, 24.17], [4.3, 7.35, 24.32], [4.83, 2.75, 24.63], [3.47, 0.98, 24.64], [0.0, 0.07, 25.13], [2.41, 4.44, 25.28], [1.27, 7.82, 25.93], [0.12, 6.08, 25.74], [0.75, 4.22, 26.34], [3.01, 3.13, 26.59], [3.0, 3.05, 40.84], [1.44, 3.03, 39.74], [1.28, 6.1, 39.74], [3.75, 4.39, 39.65], [4.61, 5.98, 38.65], [2.15, 4.5, 38.62], [4.61, 3.02, 38.61], [0.6, 4.5, 37.45], [2.93, 6.07, 37.46], [2.92, 2.91, 37.39], [1.31, 3.02, 36.22], [1.31, 5.95, 36.22], [2.01, 4.49, 35.01], [4.65, 2.89, 34.99], [4.64, 6.08, 34.92], [0.47, 4.5, 33.84], [2.95, 3.02, 33.82], [2.97, 5.98, 33.8], [3.72, 4.39, 32.72], [1.42, 5.98, 32.64], [1.25, 3.16, 32.64], [2.13, 4.51, 31.43], [4.58, 3.01, 31.43], [2.99, 3.09, 30.2], [2.79, 5.99, 30.24], [0.53, 4.36, 30.18], [3.75, 4.45, 29.1], [1.3, 2.99, 29.01], [1.26, 6.0, 29.04], [4.41, 5.98, 28.24], [4.59, 2.9, 27.75], [2.16, 4.53, 27.91], [3.06, 5.89, 26.75], [0.54, 7.49, 40.84], [3.9, 7.47, 39.74], [3.75, 1.66, 39.74], [1.29, 8.83, 39.65], [2.15, 1.54, 38.65], [4.61, 0.06, 38.62], [2.15, 7.46, 38.61], [3.06, 0.06, 37.45], [0.47, 1.63, 37.46], [0.46, 7.35, 37.39], [3.77, 7.46, 36.22], [3.77, 1.51, 36.22], [4.48, 0.05, 35.01], [2.18, 7.33, 34.99], [2.18, 1.64, 34.92], [2.93, 0.06, 33.84], [0.49, 7.46, 33.82], [0.5, 1.53, 33.8], [1.26, 8.83, 32.72], [3.89, 1.54, 32.64], [3.71, 7.6, 32.64], [4.59, 0.09, 31.41], [2.11, 7.49, 31.42], [0.53, 7.61, 30.19], [0.37, 1.55, 30.18], [2.96, 0.0, 30.14], [1.34, 0.1, 28.95], [3.7, 7.52, 29.02], [3.76, 1.53, 28.98], [2.09, 1.7, 27.88], [2.1, 7.32, 27.78], [4.72, 0.17, 27.92], [0.36, 1.46, 26.6]], "relaxed_positions_A": [[1.85, 6.83, 7.16], [4.2, 8.26, 7.6], [0.08, 6.39, 7.65], [3.87, 4.43, 7.75], [0.1, 3.49, 8.64], [2.65, 7.76, 8.41], [1.28, 2.21, 8.75], [0.03, 0.52, 9.13], [0.82, 5.02, 9.26], [3.52, 6.54, 9.47], [1.04, 7.62, 9.52], [2.98, 0.31, 9.6], [2.77, 4.67, 9.56], [3.9, 2.8, 9.86], [2.36, 1.87, 10.42], [0.09, 6.3, 10.53], [0.88, 0.93, 11.06], [2.37, 8.0, 11.28], [1.83, 3.46, 11.26], [4.01, 4.97, 11.48], [1.53, 6.1, 11.64], [4.34, 7.62, 11.73], [4.8, 3.06, 11.85], [3.37, 1.28, 12.02], [4.92, 0.33, 12.6], [2.45, 4.77, 12.56], [1.52, 8.27, 13.16], [0.1, 6.44, 13.35], [0.59, 1.92, 13.47], [3.4, 3.49, 13.63], [0.94, 4.53, 13.67], [3.05, 6.1, 13.83], [2.57, 1.57, 13.94], [3.98, 8.63, 14.14], [2.46, 7.68, 14.71], [0.0, 3.24, 14.71], [0.94, 6.73, 15.27], [2.36, 4.91, 15.47], [1.88, 0.38, 15.58], [3.98, 1.95, 15.74], [1.52, 2.99, 15.78], [4.34, 4.56, 15.94], [4.82, 0.04, 16.06], [3.4, 7.09, 16.25], [0.0, 6.14, 16.82], [2.46, 1.7, 16.82], [1.52, 5.19, 17.39], [0.1, 3.37, 17.58], [0.59, 7.73, 17.69], [3.4, 0.41, 17.85], [0.94, 1.46, 17.9], [3.05, 3.02, 18.06], [2.57, 7.38, 18.17], [3.98, 5.56, 18.36], [2.46, 4.61, 18.93], [0.0, 0.17, 18.93], [0.94, 3.66, 19.5], [2.36, 1.83, 19.69], [1.88, 6.19, 19.8], [3.98, 7.76, 19.96], [1.52, 8.8, 20.01], [4.34, 1.49, 20.17], [4.82, 5.85, 20.28], [3.4, 4.02, 20.47], [0.0, 3.08, 21.05], [2.47, 7.52, 21.05], [1.54, 2.13, 21.62], [0.12, 0.33, 21.81], [0.6, 4.67, 21.9], [3.42, 6.19, 22.05], [0.95, 7.29, 22.13], [3.07, 8.83, 22.28], [2.57, 4.29, 22.4], [4.01, 2.53, 22.62], [2.53, 1.55, 23.19], [0.01, 5.98, 23.07], [1.02, 0.59, 23.75], [2.34, 7.69, 23.96], [1.86, 3.12, 24.06], [3.98, 4.67, 24.25], [1.55, 5.72, 24.15], [4.3, 7.34, 24.32], [4.83, 2.75, 24.67], [3.51, 0.99, 24.65], [0.0, 0.04, 25.15], [2.41, 4.41, 25.28], [1.31, 7.81, 25.89], [0.12, 6.06, 25.74], [0.75, 4.17, 26.29], [3.02, 3.13, 26.61], [2.95, 3.04, 40.88], [1.39, 3.02, 39.77], [1.23, 6.1, 39.78], [3.7, 4.38, 39.68], [4.56, 5.97, 38.68], [2.1, 4.49, 38.65], [4.56, 3.01, 38.64], [0.55, 4.49, 37.49], [2.88, 6.06, 37.49], [2.87, 2.9, 37.42], [1.26, 3.01, 36.25], [1.26, 5.95, 36.25], [1.96, 4.48, 35.05], [4.6, 2.88, 35.02], [4.59, 6.08, 34.95], [0.42, 4.5, 33.87], [2.9, 3.01, 33.85], [2.92, 5.97, 33.84], [3.67, 4.38, 32.75], [1.37, 5.97, 32.67], [1.2, 3.15, 32.67], [2.08, 4.5, 31.46], [4.54, 3.0, 31.45], [2.95, 3.09, 30.2], [2.73, 5.98, 30.27], [0.5, 4.33, 30.18], [3.7, 4.47, 29.12], [1.28, 2.98, 29.03], [1.22, 6.0, 29.09], [4.38, 6.0, 28.24], [4.57, 2.9, 27.78], [2.09, 4.53, 27.9], [3.03, 5.86, 26.76], [0.49, 7.48, 40.88], [3.85, 7.46, 39.77], [3.7, 1.65, 39.78], [1.24, 8.82, 39.68], [2.1, 1.53, 38.68], [4.56, 0.05, 38.65], [2.1, 7.45, 38.64], [3.01, 0.05, 37.49], [0.42, 1.62, 37.49], [0.41, 7.34, 37.42], [3.72, 7.45, 36.25], [3.72, 1.5, 36.25], [4.43, 0.04, 35.05], [2.13, 7.32, 35.02], [2.13, 1.63, 34.95], [2.88, 0.05, 33.87], [0.44, 7.45, 33.85], [0.45, 1.53, 33.84], [1.21, 8.82, 32.75], [3.84, 1.53, 32.67], [3.66, 7.59, 32.67], [4.54, 0.09, 31.45], [2.07, 7.47, 31.46], [0.5, 7.62, 30.22], [0.33, 1.54, 30.21], [2.93, -0.02, 30.17], [1.28, 0.09, 29.01], [3.66, 7.49, 29.08], [3.72, 1.52, 29.03], [2.04, 1.61, 27.92], [2.06, 7.36, 27.79], [4.61, 0.13, 27.96], [0.36, 1.42, 26.68]], "largest_force_eV_per_A": 0.031}, "notes_on_the_results": {"warnings": ["ScAlO₃'s bare levels, and so the dipole, are those of its partly filled plane, and may be far from a real surface's. So may the line-up, where the crystals hardly bond.", "The joined cell has rearranged, moving an atom of O in ScAlO₃ by 2.6 Å, and another search could end elsewhere.", "The crystals have begun to react or mix, and the values include that. These atoms have lost at least half of their shortest bonds to their own crystal, and are bonded to the other: 1 O of ScAlO₃ (from Sc to V)."]}, "run_times": ["structure search with the learned potential PET-MAD and D3 (156 atoms): 612 s on 16 vCPUs (AMD EPYC).", "r²SCAN+rVV10 potentials and edges of a bulk crystal in our DFT code (20 atoms): 5 s on 16 vCPUs (AMD EPYC).", "HSE06 band edges of a bulk crystal in our DFT code (20 atoms): 11 s on 16 vCPUs (AMD EPYC).", "r²SCAN+rVV10 relaxation of a slab in our DFT code, 5 runs (66 to 156 atoms): 48 to 938 s each on 16 vCPUs (AMD EPYC, Intel Xeon).", "r²SCAN+rVV10 single point of a slab in our DFT code, 5 runs (66 to 156 atoms): 78 to 728 s each on 16 vCPUs (AMD EPYC, Intel Xeon)."]}